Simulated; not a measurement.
{"material": "C2/m NiPS₃(001) on R-3 La₄Ti₃O₁₂(0001)", "family": "junctions of semiconductors and insulators", "design": {"substrate": "La4Ti3O12", "film": "NiPS3", "fit": 1}, "method": "One abrupt interface between two stoichiometric slabs in vacuum, at 0 K, with the film strained to the substrate. Indices are on the axes of each space group's standard setting. Each crystal was relaxed beforehand in r²SCAN+rVV10 in VASP. The learned potential PET-MAD ranked its faces and endings, and with D3 chose the arrangement, and but for magnetic metals and some other magnets set the film's thinning and inner displacements and each slab's far face, which DFT holds as they are. r²SCAN+rVV10 in our DFT code (PAW, 480 eV, dipole correction) relaxed up to 6 Å on each side of the interface, and the same atoms of each slab alone, for up to three pairs of endings. The values are those of the pair with the highest work of separation less the cost of its two cuts, which is the potential's less what the bare slabs gain in DFT. Band edges are those of the unstrained bulk crystals in HSE06, plus any spin–orbit shift from r²SCAN in VASP, lined up by the atoms' potentials in each slab's middle, and followed to the interface along any field there.", "check_against_measurements": {"summary": "The valence offsets were compared with published measurements on 103 pairs, whatever face was measured, and the conduction offsets on 40, many of them derived from measured gaps. They were 0.91 and 0.93 eV off (root mean square). Half of the valence offsets were within 0.38 eV, but 19 missed by over 1 eV, and the worst by 3.9 eV. Sorted afterwards, those with a face that is said to be made neutral by a partly filled plane, or with a warning of a field, did no better than predicting no change, and those with a gap of over 6 eV were about 1.2 eV off. The work and the dipole are unchecked. About a fifth of the library was added after this comparison: most of its magnets, ordered alloys and semimetals, every crystal of over 24 atoms, and those with Pr, Nd or a noble gas.", "properties": {"valence offset": {"bar": "missed, with a mean error in a change of 0.92 eV, against a bar of 0.35 and 1.76 for predicting no change", "least_change_taken_as_resolved": "0.95 eV"}, "conduction offset": {"bar": "missed, with a mean error in a change of 0.70 eV, against a bar of 0.35 and 1.42 for predicting no change", "least_change_taken_as_resolved": "0.95 eV"}}}, "known_limit": "Our DFT code often warns that a k-mesh, which is shifted off Γ, lacks the crystal's symmetry. For 107 bulk crystals with that warning, the HSE06 gaps were within 0.1 eV of VASP's. Its effect on the slabs is untested.", "warnings": ["HSE06 can miss a magnet's gap by over 1 eV. It makes those of iron(III)'s and chromium(III)'s oxides too wide, and those of manganese(II)'s compounds too narrow.", "Nothing tests how far the two crystals would react in time, or whether this interface could be grown. Other faces, endings or oxygen contents can give very different values."], "substrate": {"formula": "La4Ti3O12", "space_group": "R-3", "lattice_lengths_A": [5.55, 5.55, 26.082], "face": "(0001)", "cells_in_the_ending": 1, "outer_planes_before_relaxing": "La, O₃ at 0.3 Å, Ti at 1.1 Å, LaO₃ at 2.4 Å", "on_the_relaxed_bare_face": "each element's outermost atom lies at a depth of 0.0 Å for La, 0.0 Å for O and 0.8 Å for Ti", "hse06_gap_eV": 4.5, "r2scan_rvv10_gap_without_spin_orbit_coupling_eV": 3.38, "spin_orbit_coupling_included": true, "bare_ionisation_energy_eV": 6.13, "bare_electron_affinity_eV": 1.64}, "film": {"formula": "NiPS3", "space_group": "C2/m", "lattice_lengths_A": [5.801, 10.041, 6.612], "face": "(001)", "cells_in_the_ending": 1, "outer_planes_before_relaxing": "S₆, P₂ at 0.5 Å, Ni₄ at 1.5 Å, P₂ at 2.6 Å", "on_the_relaxed_bare_face": "each element's outermost atom lies at a depth of 0.0 Å for S, 0.5 Å for P and 1.6 Å for Ni", "space_group_note": "The group is that without the spins. The cell was relaxed in a magnetic order of lower symmetry.", "note": "The lattice lengths are the unstrained crystal's, and the bare levels the strained film's.", "hse06_gap_eV": 2.99, "r2scan_rvv10_gap_without_spin_orbit_coupling_eV": 1.57, "spin_orbit_coupling_included": false, "bare_ionisation_energy_eV": 6.57, "bare_electron_affinity_eV": 3.58}, "fit": "1 cell of NiPS₃(001) on 2 of La₄Ti₃O₁₂(0001), with [100] along [1-210], in 53.3 Å² and 194 atoms; the film is strained by −4.3% and −4.3% in the plane and +4.7% along its normal", "values": {"valence_offset_eV": -0.23, "conduction_offset_eV": -1.74, "work_of_separation_J_per_m2": 0.54, "shortest_distance_across_A": 3.26, "interface_dipole_eV": 0.21, "alignment": "staggered (type II), with the lower conduction edge in NiPS₃ and the higher valence edge in La₄Ti₃O₁₂"}, "standard_errors": {}, "definitions": {"valence_offset_eV": "The film's valence edge less the substrate's.", "conduction_offset_eV": "The film's conduction edge less the substrate's.", "work_of_separation_J_per_m2": "The energy to part the interface into two relaxed slabs, with the film still strained.", "shortest_distance_across_A": "The shortest distance between an atom of the substrate and one of the film.", "interface_dipole_eV": "How far joining raises the film's levels against the substrate's, from where a common vacuum level puts them."}, "search": ["the learned potential PET-MAD, with D3's dispersion, relaxed 32 placings, and has a work of separation of 0.76 J/m² for this one", "La₄Ti₃O₁₂ ends, before relaxing and in one cell of its face, in La, O₃ at 0.3 Å, Ti at 1.1 Å, LaO₃ at 2.4 Å", "NiPS₃ ends, before relaxing and in one cell of its face, in S₆, P₂ at 0.5 Å, Ni₄ at 1.5 Å, P₂ at 2.6 Å", "the potential has no spin, and was given Mg in place of Ni", "in the search, magnetic NiPS₃ kept its bulk's structure throughout"], "other_endings": [], "bonding": "shortest distance across 3.26 Å (S–O, the film's atom first); contacts within 1.17 times their covalent radii and 0.7 Å of both atoms' shortest: S–La 11.2 per nm² at 3.41 Å", "magnetism": ["bulk NiPS₃ is antiferromagnetic, with 1.4 µB on Ni, which came lowest from 10 collinear starts in VASP's r²SCAN before it was relaxed, though another nearly ties with it; longer and non-collinear orders weren't tried, and the real crystal's may differ", "in our DFT code's spheres, which differ from VASP's, its magnetic atoms nearest the interface have 1.3 µB on Ni, against 1.3 µB on Ni at the bare face; inside the slab they have 1.4 µB on Ni", "NiPS₃'s cells are counted as magnetic ones, and its slab's moments needn't cancel", "with spins started as in the bulk, the joined cell has 0.0 µB, and its parts 0.0"], "moments_of_the_structures_atoms_bohr_magnetons": [-0.0, -0.0, -0.0, -0.0, 0.0, -0.0, 0.0, 0.0, 0.0, 0.0, -0.0, 0.0, -0.0, 0.0, 0.0, -0.0, 0.0, -0.0, -0.0, -0.0, 0.0, 0.0, 0.0, -0.0, -0.0, 0.0, 0.0, 0.0, 0.0, -0.0, 0.0, -0.0, -0.0, 0.0, 0.0, -0.0, -0.0, -0.0, -0.0, -0.0, -0.0, 0.0, -0.0, 0.0, -0.0, -0.0, -0.0, 0.0, 0.0, -0.0, -0.0, 0.0, 0.0, -0.0, 0.0, 0.0, -0.0, -0.0, 0.0, -0.0, -0.0, 0.0, -0.0, 0.0, 0.0, 0.0, 0.0, -0.0, 0.0, 0.0, -0.0, 0.0, -0.0, -0.0, -0.0, -0.0, -0.0, 0.0, -0.0, 0.0, 0.0, -0.0, 0.0, 0.0, 0.0, 0.0, -0.0, -0.0, -0.0, -0.0, 0.0, -0.0, 0.0, 0.0, -0.0, 0.0, 0.0, 0.0, -0.0, 0.0, -0.0, 0.0, 0.0, 0.0, -0.0, -0.0, 0.0, 0.0, -0.0, -0.0, 0.0, -0.0, -0.0, 0.0, -0.0, 0.0, 0.07, -0.07, -0.07, 0.07, 0.0, -0.0, 1.35, -1.35, -1.35, 1.35, 0.0, -0.0, -0.07, 0.07, 0.07, -0.07, 0.0, -0.0, 0.0, -0.0, 0.07, -0.07, -0.07, 0.07, -0.0, 0.0, 1.35, -1.35, -1.35, 1.35, -0.0, 0.0, -0.07, 0.07, 0.07, -0.07, 0.0, -0.0, 0.0, -0.0, 0.07, -0.07, -0.07, 0.07, 0.0, -0.0, 1.35, -1.35, -1.35, 1.35, 0.0, -0.0, -0.07, 0.07, 0.07, -0.07, -0.0, 0.0, 0.0, -0.0, 0.08, -0.08, -0.08, 0.08, -0.0, 0.0, 1.33, -1.34, -1.33, 1.34, -0.0, 0.0, -0.08, 0.07, 0.08, -0.07, -0.0, 0.0], "structure": {"cell_A": [[5.55, 0.0, 0.0], [0.0, 9.612, 0.0], [0.0, 0.0, 64.0]], "symbols": "La O O O Ti La O O O Ti O O O La Ti O O O La La O O O Ti La O O O Ti O O O La Ti O O O La La O O O Ti La O O O Ti O O O La Ti O O O La La O O O Ti La O O O Ti O O O La Ti O O O La La O O O Ti La O O O Ti O O O La Ti O O O La La O O O Ti La O O O Ti O O O La Ti O O O La S S S S S S P P Ni Ni Ni Ni P P S S S S S S S S S S S S P P Ni Ni Ni Ni P P S S S S S S S S S S S S P P Ni Ni Ni Ni P P S S S S S S S S S S S S P P Ni Ni Ni Ni P P S S S S S S", "substrate_atoms": 114, "positions_from_the_learned_potential_A": [[5.55, 3.21, 7.07], [3.93, 0.42, 7.1], [1.17, 1.2, 7.1], [3.22, 3.19, 7.1], [2.77, 1.6, 7.88], [2.77, 4.81, 9.01], [1.53, 2.73, 9.21], [4.36, 2.11, 9.22], [5.19, 4.77, 9.21], [0.0, 3.2, 10.35], [4.01, 3.71, 11.41], [1.22, 4.29, 11.4], [0.34, 1.61, 11.4], [2.77, 1.6, 11.5], [2.77, 4.81, 12.69], [4.31, 1.14, 13.5], [1.6, 0.5, 13.5], [2.41, 3.17, 13.5], [0.0, 3.2, 13.8], [2.77, 1.6, 15.5], [4.01, 3.67, 15.8], [1.17, 4.3, 15.8], [0.37, 1.64, 15.8], [0.0, 0.0, 16.62], [5.55, 3.2, 17.8], [4.32, 1.08, 17.92], [1.55, 0.52, 17.92], [2.45, 3.2, 17.92], [2.77, 1.6, 19.0], [1.23, 2.12, 20.08], [4.0, 2.68, 20.08], [3.1, 0.0, 20.08], [0.0, 0.0, 20.2], [5.55, 3.2, 21.38], [4.31, 4.34, 22.2], [1.6, 3.71, 22.2], [5.18, 1.57, 22.2], [2.77, 1.6, 22.5], [2.77, 4.81, 24.2], [1.24, 2.07, 24.5], [3.95, 2.7, 24.5], [3.14, 0.04, 24.5], [0.0, 3.2, 25.31], [2.77, 1.6, 26.5], [4.33, 4.3, 26.59], [1.56, 3.71, 26.58], [5.21, 1.58, 26.57], [0.0, 9.61, 27.66], [4.0, 0.48, 28.75], [1.2, 1.1, 28.74], [3.13, 3.23, 28.76], [5.55, 3.2, 28.98], [2.77, 1.6, 30.08], [1.63, 2.79, 30.87], [4.38, 1.99, 30.87], [5.09, 4.82, 30.87], [5.55, 0.0, 31.04], [2.77, 8.02, 7.07], [1.16, 5.23, 7.1], [3.95, 6.0, 7.1], [0.45, 8.0, 7.1], [5.55, 6.41, 7.88], [5.55, 0.0, 9.01], [4.31, 7.53, 9.21], [1.59, 6.92, 9.22], [2.42, 9.57, 9.21], [2.78, 8.01, 10.35], [1.23, 8.52, 11.41], [3.99, 9.1, 11.4], [3.11, 6.42, 11.4], [0.0, 6.41, 11.5], [5.55, 9.61, 12.69], [1.54, 5.94, 13.5], [4.38, 5.31, 13.5], [5.18, 7.97, 13.5], [2.77, 8.01, 13.8], [-0.0, 6.41, 15.5], [1.24, 8.48, 15.8], [3.95, 9.11, 15.8], [3.14, 6.44, 15.8], [2.77, 4.81, 16.62], [2.77, 8.01, 17.8], [1.55, 5.89, 17.92], [4.32, 5.33, 17.92], [5.23, 8.01, 17.92], [-0.0, 6.41, 19.0], [4.0, 6.93, 20.08], [1.23, 7.49, 20.08], [0.32, 4.81, 20.08], [2.77, 4.81, 20.2], [2.77, 8.01, 21.38], [1.54, 9.15, 22.2], [4.38, 8.51, 22.2], [2.41, 6.37, 22.2], [-0.0, 6.41, 22.5], [-0.0, 9.61, 24.2], [4.01, 6.87, 24.5], [1.17, 7.51, 24.5], [0.37, 4.84, 24.5], [2.77, 8.01, 25.31], [0.0, 6.41, 26.5], [1.55, 9.1, 26.58], [4.34, 8.52, 26.58], [2.44, 6.39, 26.57], [2.77, 4.81, 27.66], [1.21, 5.29, 28.74], [3.95, 5.9, 28.77], [0.36, 8.03, 28.75], [2.78, 8.01, 28.99], [0.0, 6.41, 30.08], [4.41, 7.6, 30.88], [1.61, 6.8, 30.87], [2.31, 0.01, 30.86], [2.78, 4.8, 31.03], [4.62, 8.0, 56.93], [1.84, 3.2, 56.93], [1.77, 6.36, 56.92], [1.77, 0.03, 56.92], [4.55, 1.55, 56.92], [4.55, 4.84, 56.92], [2.72, 8.0, 56.46], [5.49, 3.2, 56.46], [2.73, 4.8, 55.33], [2.73, 1.6, 55.33], [5.5, 9.6, 55.33], [5.5, 6.4, 55.33], [2.73, 8.0, 54.2], [5.51, 3.2, 54.2], [3.68, 0.03, 53.74], [3.68, 6.36, 53.74], [0.9, 4.84, 53.74], [0.9, 1.55, 53.74], [0.84, 8.0, 53.73], [3.61, 3.2, 53.73], [2.79, 8.0, 50.3], [0.01, 3.2, 50.3], [5.49, 6.36, 50.29], [5.49, 0.03, 50.29], [2.72, 1.55, 50.29], [2.72, 4.84, 50.29], [0.89, 8.0, 49.83], [3.66, 3.2, 49.83], [0.9, 4.8, 48.7], [0.9, 1.6, 48.7], [3.67, 9.6, 48.7], [3.67, 6.4, 48.7], [0.9, 8.0, 47.57], [3.68, 3.2, 47.57], [1.85, 0.03, 47.11], [1.85, 6.36, 47.11], [4.62, 4.84, 47.11], [4.62, 1.55, 47.11], [4.56, 8.0, 47.1], [1.78, 3.2, 47.1], [0.96, 8.0, 43.67], [3.73, 3.2, 43.67], [3.66, 6.36, 43.67], [3.66, 0.03, 43.67], [0.89, 1.55, 43.67], [0.89, 4.84, 43.67], [4.61, 8.0, 43.2], [1.83, 3.2, 43.2], [4.62, 4.8, 42.07], [4.62, 1.6, 42.07], [1.84, 9.6, 42.07], [1.84, 6.4, 42.07], [4.62, 8.0, 40.94], [1.85, 3.2, 40.94], [0.02, 0.03, 40.48], [0.02, 6.36, 40.48], [2.79, 4.84, 40.48], [2.79, 1.55, 40.48], [2.73, 8.0, 40.47], [5.5, 3.2, 40.47], [4.68, 8.0, 37.05], [1.9, 3.2, 37.05], [1.83, 6.36, 37.04], [1.83, 0.03, 37.04], [4.61, 1.55, 37.04], [4.61, 4.84, 37.04], [2.78, 8.0, 36.57], [0.0, 3.2, 36.57], [2.79, 4.8, 35.44], [2.79, 1.6, 35.44], [0.01, 9.6, 35.44], [0.01, 6.4, 35.44], [2.79, 8.0, 34.31], [0.02, 3.2, 34.31], [3.74, 0.03, 33.85], [3.74, 6.36, 33.85], [0.96, 4.84, 33.85], [0.96, 1.55, 33.85], [0.9, 8.0, 33.84], [3.67, 3.2, 33.84]], "relaxed_positions_A": [[5.55, 3.21, 7.07], [3.93, 0.42, 7.1], [1.17, 1.2, 7.1], [3.22, 3.19, 7.1], [2.77, 1.6, 7.88], [2.77, 4.81, 9.01], [1.53, 2.73, 9.21], [4.36, 2.11, 9.22], [5.19, 4.77, 9.21], [0.0, 3.2, 10.35], [4.01, 3.71, 11.41], [1.22, 4.29, 11.4], [0.34, 1.61, 11.4], [2.77, 1.6, 11.5], [2.77, 4.81, 12.69], [4.31, 1.14, 13.5], [1.6, 0.5, 13.5], [2.41, 3.17, 13.5], [0.0, 3.2, 13.8], [2.77, 1.6, 15.5], [4.01, 3.67, 15.8], [1.17, 4.3, 15.8], [0.37, 1.64, 15.8], [0.0, 0.0, 16.62], [5.55, 3.2, 17.8], [4.32, 1.08, 17.92], [1.55, 0.52, 17.92], [2.45, 3.2, 17.92], [2.77, 1.6, 19.0], [1.23, 2.12, 20.08], [4.0, 2.68, 20.08], [3.1, 0.0, 20.08], [0.0, 0.0, 20.2], [5.55, 3.2, 21.38], [4.31, 4.34, 22.2], [1.6, 3.71, 22.2], [5.18, 1.57, 22.2], [2.77, 1.6, 22.5], [2.77, 4.81, 24.2], [1.24, 2.07, 24.5], [3.95, 2.7, 24.5], [3.14, 0.04, 24.5], [0.0, 3.2, 25.31], [2.78, 1.6, 26.5], [4.32, 4.29, 26.61], [1.56, 3.72, 26.61], [5.22, 1.59, 26.61], [0.0, 9.61, 27.66], [4.01, 0.49, 28.79], [1.19, 1.09, 28.79], [3.12, 3.23, 28.79], [5.55, 3.2, 28.97], [2.77, 1.6, 30.12], [1.62, 2.78, 30.92], [4.37, 2.01, 30.92], [5.11, 4.82, 30.92], [5.55, 0.0, 30.96], [2.77, 8.02, 7.07], [1.16, 5.23, 7.1], [3.95, 6.0, 7.1], [0.45, 8.0, 7.1], [5.55, 6.41, 7.88], [5.55, 0.0, 9.01], [4.31, 7.53, 9.21], [1.59, 6.92, 9.22], [2.42, 9.57, 9.21], [2.78, 8.01, 10.35], [1.23, 8.52, 11.41], [3.99, 9.1, 11.4], [3.11, 6.42, 11.4], [0.0, 6.41, 11.5], [5.55, 9.61, 12.69], [1.54, 5.94, 13.5], [4.38, 5.31, 13.5], [5.18, 7.97, 13.5], [2.77, 8.01, 13.8], [0.0, 6.41, 15.5], [1.24, 8.48, 15.8], [3.95, 9.11, 15.8], [3.14, 6.44, 15.8], [2.77, 4.81, 16.62], [2.77, 8.01, 17.8], [1.55, 5.89, 17.92], [4.32, 5.33, 17.92], [5.23, 8.01, 17.92], [0.0, 6.41, 19.0], [4.0, 6.93, 20.08], [1.23, 7.49, 20.08], [0.32, 4.81, 20.08], [2.77, 4.81, 20.2], [2.77, 8.01, 21.38], [1.54, 9.15, 22.2], [4.38, 8.51, 22.2], [2.41, 6.37, 22.2], [0.0, 6.41, 22.5], [0.0, 9.61, 24.2], [4.01, 6.87, 24.5], [1.17, 7.51, 24.5], [0.37, 4.84, 24.5], [2.77, 8.01, 25.31], [0.0, 6.41, 26.5], [1.55, 9.1, 26.61], [4.33, 8.53, 26.61], [2.45, 6.4, 26.61], [2.77, 4.81, 27.66], [1.24, 5.29, 28.78], [3.96, 5.89, 28.79], [0.34, 8.04, 28.79], [2.78, 8.01, 28.98], [0.0, 6.41, 30.12], [4.4, 7.59, 30.92], [1.6, 6.81, 30.92], [2.33, 0.01, 30.92], [2.78, 4.8, 30.96], [4.62, 8.0, 56.79], [1.84, 3.2, 56.79], [1.78, 6.36, 56.78], [1.78, 0.03, 56.78], [4.55, 1.55, 56.78], [4.55, 4.84, 56.78], [2.72, 8.0, 56.32], [5.5, 3.2, 56.32], [2.73, 4.8, 55.19], [2.73, 1.6, 55.19], [5.5, 9.6, 55.19], [5.5, 6.4, 55.19], [2.74, 8.0, 54.06], [5.51, 3.2, 54.06], [3.68, 0.03, 53.59], [3.68, 6.36, 53.59], [0.91, 4.84, 53.59], [0.91, 1.55, 53.59], [0.84, 8.0, 53.59], [3.61, 3.2, 53.59], [2.79, 8.0, 50.16], [0.01, 3.2, 50.16], [5.5, 6.36, 50.15], [5.5, 0.03, 50.15], [2.72, 1.55, 50.15], [2.72, 4.84, 50.15], [0.89, 8.0, 49.69], [3.67, 3.2, 49.69], [0.9, 4.8, 48.56], [0.9, 1.6, 48.56], [3.67, 9.6, 48.56], [3.67, 6.4, 48.56], [0.91, 8.0, 47.43], [3.68, 3.2, 47.43], [1.85, 0.03, 46.97], [1.85, 6.36, 46.97], [4.63, 4.84, 46.97], [4.63, 1.55, 46.97], [4.56, 8.0, 46.96], [1.78, 3.2, 46.96], [0.96, 8.0, 43.53], [3.73, 3.2, 43.53], [3.67, 6.36, 43.52], [3.67, 0.03, 43.52], [0.89, 1.55, 43.52], [0.89, 4.84, 43.52], [4.61, 8.0, 43.06], [1.84, 3.2, 43.06], [4.62, 4.8, 41.93], [4.62, 1.6, 41.93], [1.84, 9.6, 41.93], [1.84, 6.4, 41.93], [4.63, 8.0, 40.8], [1.85, 3.2, 40.8], [0.02, 0.03, 40.34], [0.02, 6.36, 40.34], [2.8, 4.84, 40.34], [2.8, 1.55, 40.34], [2.73, 8.0, 40.33], [5.5, 3.2, 40.33], [4.72, 8.0, 37.01], [1.95, 3.19, 37.01], [1.81, 6.32, 37.0], [1.82, 0.08, 37.0], [4.58, 1.52, 37.0], [4.59, 4.88, 37.0], [2.78, 8.0, 36.49], [0.0, 3.2, 36.49], [2.78, 4.79, 35.45], [2.79, 1.6, 35.44], [0.01, 9.6, 35.45], [0.01, 6.41, 35.44], [2.79, 8.0, 34.31], [0.01, 3.2, 34.31], [3.77, 0.09, 33.86], [3.76, 6.3, 33.86], [1.0, 4.89, 33.86], [0.99, 1.5, 33.86], [0.83, 8.01, 33.86], [3.6, 3.2, 33.86]], "largest_force_eV_per_A": 0.074}, "run_times": ["structure search with the learned potential PET-MAD and D3 (194 atoms): 484 s on 16 vCPUs (AMD EPYC).", "r²SCAN+rVV10 potentials and edges of a bulk crystal in our DFT code, 2 runs (19 to 20 atoms): 8 to 22 s each on 16 vCPUs (AMD EPYC).", "HSE06 band edges of a bulk crystal in our DFT code (19 atoms): 15 s on 60 vCPUs (AMD EPYC).", "HSE06 band edges of a bulk crystal in our DFT code (20 atoms): 23 s on 16 vCPUs (AMD EPYC).", "r²SCAN+rVV10 relaxation of a slab in our DFT code, 3 runs (80 to 194 atoms): 224 to 3,717 s each on 16 vCPUs (Intel Xeon).", "r²SCAN+rVV10 single point of a slab in our DFT code, 3 runs (80 to 194 atoms): 99 to 1,047 s each on 16 vCPUs (Intel Xeon)."]}